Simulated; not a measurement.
{"material": "Pnna BiTaO₄(010) on C2/c BiO₂(100)", "family": "junctions of semiconductors and insulators", "design": {"substrate": "BiO2", "film": "BiTaO4", "fit": 1}, "method": "One abrupt interface between two stoichiometric slabs in vacuum, at 0 K, with the film strained to the substrate. Indices are on the axes of each space group's standard setting. Each crystal was relaxed beforehand in r²SCAN+rVV10 in VASP. The learned potential PET-MAD ranked its faces and endings, and with D3 chose the arrangement, and but for magnetic metals and some other magnets set the film's thinning and inner displacements and each slab's far face, which DFT holds as they are. r²SCAN+rVV10 in our DFT code (PAW, 480 eV, dipole correction) relaxed up to 6 Å on each side of the interface, and the same atoms of each slab alone, for up to three pairs of endings. The values are those of the pair with the highest work of separation less the cost of its two cuts, which is the potential's less what the bare slabs gain in DFT. Band edges are those of the unstrained bulk crystals in HSE06, plus any spin–orbit shift from r²SCAN in VASP, lined up by the atoms' potentials in each slab's middle, and followed to the interface along any field there.", "check_against_measurements": {"summary": "The valence offsets were compared with published measurements on 103 pairs, whatever face was measured, and the conduction offsets on 40, many of them derived from measured gaps. They were 0.91 and 0.93 eV off (root mean square). Half of the valence offsets were within 0.38 eV, but 19 missed by over 1 eV, and the worst by 3.9 eV. Sorted afterwards, those with a face that is said to be made neutral by a partly filled plane, or with a warning of a field, did no better than predicting no change, and those with a gap of over 6 eV were about 1.2 eV off. The work and the dipole are unchecked. About a fifth of the library was added after this comparison: most of its magnets, ordered alloys and semimetals, every crystal of over 24 atoms, and those with Pr, Nd or a noble gas.", "properties": {"valence offset": {"bar": "missed, with a mean error in a change of 0.92 eV, against a bar of 0.35 and 1.76 for predicting no change", "least_change_taken_as_resolved": "0.95 eV"}, "conduction offset": {"bar": "missed, with a mean error in a change of 0.70 eV, against a bar of 0.35 and 1.42 for predicting no change", "least_change_taken_as_resolved": "0.95 eV"}}}, "known_limit": "Our DFT code often warns that a k-mesh, which is shifted off Γ, lacks the crystal's symmetry. For 107 bulk crystals with that warning, the HSE06 gaps were within 0.1 eV of VASP's. Its effect on the slabs is untested.", "warnings": ["Nothing tests how far the two crystals would react in time, or whether this interface could be grown. Other faces, endings or oxygen contents can give very different values."], "caution": "Some of these results are doubtful; see the notes after them.", "substrate": {"formula": "BiO2", "space_group": "C2/c", "lattice_lengths_A": [12.357, 5.165, 5.562], "face": "(100)", "cells_in_the_ending": 1, "outer_planes_before_relaxing": "Bi, O₂ at 1.1 Å, O₂ at 2.1 Å, Bi₂ at 2.9 Å (the cut goes through a plane of Bi₂, and leaves it partly filled, with Bi)", "on_the_relaxed_bare_face": "each element's outermost atom lies at a depth of 0.0 Å for Bi and 0.5 Å for O", "hse06_gap_eV": 2.31, "r2scan_rvv10_gap_without_spin_orbit_coupling_eV": 1.63, "spin_orbit_coupling_included": true, "bare_ionisation_energy_eV": 6.28, "bare_electron_affinity_eV": 3.97}, "film": {"formula": "BiTaO4", "space_group": "Pnna", "lattice_lengths_A": [5.634, 11.756, 4.963], "face": "(010)", "cells_in_the_ending": 1, "outer_planes_before_relaxing": "Bi, O₂ at 1.1 Å, O₂ at 2.3 Å, Ta₂ at 2.9 Å (the cut goes through a plane of Bi₂, and leaves it partly filled, with Bi)", "on_the_relaxed_bare_face": "each element's outermost atom lies at a depth of 0.0 Å for Bi, 0.4 Å for O and 2.2 Å for Ta", "note": "The lattice lengths are the unstrained crystal's, and the bare levels the strained film's.", "hse06_gap_eV": 4.21, "r2scan_rvv10_gap_without_spin_orbit_coupling_eV": 3.47, "spin_orbit_coupling_included": true, "bare_ionisation_energy_eV": 6.1, "bare_electron_affinity_eV": 1.89}, "fit": "1 cell of BiTaO₄(010) on 1 of BiO₂(100), with [001] along [010], in 28.7 Å² and 96 atoms; the film is strained by +4.1% and −1.3% in the plane and −1.4% along its normal", "values": {"valence_offset_eV": 0.14, "conduction_offset_eV": 2.05, "work_of_separation_J_per_m2": 1.76, "shortest_distance_across_A": 2.15, "interface_dipole_eV": -0.04, "alignment": "between types I and II, as the two valence edges are nearly level"}, "standard_errors": {}, "definitions": {"valence_offset_eV": "The film's valence edge less the substrate's.", "conduction_offset_eV": "The film's conduction edge less the substrate's.", "work_of_separation_J_per_m2": "The energy to part the interface into two relaxed slabs, with the film still strained.", "shortest_distance_across_A": "The shortest distance between an atom of the substrate and one of the film.", "interface_dipole_eV": "How far joining raises the film's levels against the substrate's, from where a common vacuum level puts them."}, "search": ["the learned potential PET-MAD, with D3's dispersion, relaxed 32 placings, and has a work of separation of 1.85 J/m² for this one", "BiO₂ ends, before relaxing and in one cell of its face, in Bi, O₂ at 1.1 Å, O₂ at 2.1 Å, Bi₂ at 2.9 Å (the cut goes through a plane of Bi₂, and leaves it partly filled, with Bi)", "BiTaO₄ ends, before relaxing and in one cell of its face, in Bi, O₂ at 1.1 Å, O₂ at 2.3 Å, Ta₂ at 2.9 Å (the cut goes through a plane of Bi₂, and leaves it partly filled, with Bi)"], "other_endings": [], "bonding": "shortest distance across 2.15 Å (Bi–O, the film's atom first); contacts within 1.17 times their covalent radii and 0.7 Å of both atoms' shortest: Bi–O 7.0 per nm² at 2.15–2.33 Å, O–Bi 7.0 per nm² at 2.18–2.29 Å", "structure": {"cell_A": [[5.165, 0.0, 0.0], [0.0, 5.562, 0.0], [0.0, 0.0, 60.48]], "symbols": "Bi O O O O Bi Bi O O O O Bi Bi O O O O Bi Bi O O O O Bi Bi O O O O Bi Bi O O O O Bi Bi O O O O Bi Bi O O O O Bi Bi O O O O Ta Ta O O O O Bi Bi O O O O Ta Ta O O O O Bi Bi O O O O Ta Ta O O O O Bi Bi O O O O Ta Ta O O O O Bi", "substrate_atoms": 48, "positions_from_the_learned_potential_A": [[3.7, 1.94, 7.51], [4.63, 3.8, 7.98], [0.4, 1.13, 8.04], [3.01, 0.51, 9.13], [2.36, 3.05, 9.01], [3.93, 4.29, 9.84], [1.23, 1.48, 9.89], [4.84, 2.61, 10.77], [0.38, 5.33, 10.73], [3.03, 4.74, 11.65], [2.12, 1.96, 11.7], [1.36, 3.85, 12.78], [3.8, 1.07, 12.78], [2.14, 0.16, 13.88], [3.02, 2.94, 13.88], [0.33, 2.33, 14.85], [4.83, 5.12, 14.85], [1.29, 0.66, 15.71], [3.87, 3.44, 15.71], [2.25, 4.54, 16.57], [2.92, 1.76, 16.57], [0.44, 1.15, 17.54], [4.73, 3.93, 17.54], [3.95, 0.25, 18.64], [1.22, 3.03, 18.64], [4.73, 2.13, 19.74], [0.44, 4.91, 19.74], [2.92, 4.3, 20.71], [2.25, 1.52, 20.71], [3.87, 2.62, 21.57], [1.29, 5.4, 21.57], [4.83, 0.94, 22.43], [0.33, 3.72, 22.43], [3.02, 3.11, 23.4], [2.14, 0.33, 23.4], [1.36, 2.21, 24.5], [3.8, 4.99, 24.5], [2.14, 4.09, 25.61], [3.03, 1.31, 25.61], [0.36, 0.75, 26.62], [4.81, 3.53, 26.62], [1.3, 4.61, 27.43], [3.87, 1.83, 27.43], [2.23, 2.92, 28.3], [2.94, 0.13, 28.3], [0.46, 5.13, 29.28], [4.71, 2.35, 29.27], [1.17, 1.48, 30.37], [1.42, 1.45, 52.97], [4.81, 2.22, 52.3], [0.7, 5.15, 52.45], [2.58, 3.53, 51.2], [2.46, 0.93, 51.19], [1.29, 4.76, 50.65], [3.97, 2.08, 50.57], [0.01, 3.53, 49.92], [5.07, 0.69, 49.94], [3.08, 2.39, 48.79], [2.14, 5.19, 48.89], [1.44, 1.53, 47.72], [3.72, 4.31, 47.72], [2.11, 3.42, 46.59], [3.05, 0.64, 46.59], [0.03, 2.17, 45.46], [5.12, 4.94, 45.46], [3.87, 0.98, 44.82], [1.29, 3.76, 44.82], [2.55, 2.17, 44.18], [2.6, 4.96, 44.18], [0.47, 3.41, 43.05], [4.69, 0.63, 43.05], [1.13, 1.51, 41.93], [4.02, 4.29, 41.92], [4.7, 2.4, 40.79], [0.46, 5.18, 40.79], [2.63, 3.66, 39.66], [2.53, 0.88, 39.66], [1.29, 4.84, 39.02], [3.87, 2.06, 39.02], [5.14, 3.64, 38.38], [0.02, 0.86, 38.38], [3.05, 2.41, 37.25], [2.11, 5.19, 37.25], [1.44, 1.53, 36.13], [3.72, 4.31, 36.12], [2.11, 3.43, 35.02], [3.04, 0.65, 35.02], [0.07, 2.13, 33.9], [5.08, 4.91, 33.89], [3.88, 0.97, 33.24], [1.28, 3.75, 33.23], [2.62, 2.24, 32.62], [2.53, 5.02, 32.62], [0.47, 3.36, 31.49], [4.68, 0.59, 31.48], [3.99, 4.27, 30.36]], "relaxed_positions_A": [[3.7, 1.94, 7.51], [4.63, 3.8, 7.98], [0.4, 1.13, 8.04], [3.01, 0.51, 9.13], [2.36, 3.05, 9.01], [3.93, 4.29, 9.84], [1.23, 1.48, 9.89], [4.84, 2.61, 10.77], [0.38, 5.33, 10.73], [3.03, 4.74, 11.65], [2.12, 1.96, 11.7], [1.36, 3.85, 12.78], [3.8, 1.07, 12.78], [2.14, 0.16, 13.88], [3.02, 2.94, 13.88], [0.33, 2.33, 14.85], [4.83, 5.12, 14.85], [1.29, 0.66, 15.71], [3.87, 3.44, 15.71], [2.25, 4.54, 16.57], [2.92, 1.76, 16.57], [0.44, 1.15, 17.54], [4.73, 3.93, 17.54], [3.95, 0.25, 18.64], [1.22, 3.03, 18.64], [4.73, 2.13, 19.74], [0.44, 4.91, 19.74], [2.92, 4.3, 20.71], [2.25, 1.52, 20.71], [3.87, 2.62, 21.57], [1.29, 5.4, 21.57], [4.83, 0.94, 22.43], [0.33, 3.72, 22.43], [3.02, 3.11, 23.4], [2.14, 0.33, 23.4], [1.36, 2.21, 24.5], [3.8, 4.99, 24.5], [2.14, 4.09, 25.59], [3.02, 1.31, 25.59], [0.34, 0.71, 26.57], [4.83, 3.48, 26.57], [1.29, 4.59, 27.42], [3.87, 1.81, 27.42], [2.23, 2.9, 28.27], [2.93, 0.12, 28.27], [0.45, 5.1, 29.25], [4.72, 2.32, 29.25], [1.17, 1.46, 30.36], [1.42, 1.43, 52.97], [4.81, 2.2, 52.3], [0.7, 5.12, 52.45], [2.58, 3.51, 51.2], [2.46, 0.91, 51.19], [1.3, 4.73, 50.65], [3.97, 2.06, 50.56], [0.02, 3.5, 49.92], [5.07, 0.66, 49.94], [3.08, 2.36, 48.79], [2.14, 5.16, 48.89], [1.44, 1.5, 47.72], [3.72, 4.28, 47.72], [2.12, 3.39, 46.59], [3.05, 0.61, 46.59], [0.03, 2.14, 45.46], [5.12, 4.92, 45.46], [3.87, 0.95, 44.82], [1.29, 3.73, 44.82], [2.55, 2.15, 44.18], [2.6, 4.93, 44.18], [0.47, 3.39, 43.05], [4.69, 0.6, 43.05], [1.13, 1.49, 41.92], [4.02, 4.26, 41.92], [4.7, 2.37, 40.79], [0.46, 5.15, 40.79], [2.63, 3.64, 39.66], [2.54, 0.86, 39.66], [1.29, 4.81, 39.02], [3.87, 2.03, 39.02], [5.14, 3.61, 38.38], [0.02, 0.83, 38.38], [3.05, 2.38, 37.25], [2.11, 5.16, 37.25], [1.44, 1.5, 36.13], [3.72, 4.28, 36.12], [2.12, 3.4, 34.99], [3.04, 0.62, 34.99], [0.06, 2.11, 33.86], [5.1, 4.89, 33.86], [3.88, 0.93, 33.22], [1.28, 3.71, 33.22], [2.62, 2.2, 32.58], [2.54, 4.98, 32.58], [0.47, 3.34, 31.46], [4.69, 0.56, 31.46], [3.99, 4.24, 30.36]], "largest_force_eV_per_A": 0.031}, "notes_on_the_results": {"warnings": ["BiO₂'s bare levels, and so the dipole, are those of its partly filled plane, and may be far from a real surface's. So may the line-up, where the crystals hardly bond.", "BiTaO₄'s bare levels, and so the dipole, are those of its partly filled plane, and may be far from a real surface's. So may the line-up, where the crystals hardly bond."]}, "run_times": ["structure search with the learned potential PET-MAD and D3 (96 atoms): 257 s on 16 vCPUs (AMD EPYC).", "r²SCAN+rVV10 potentials and edges of a bulk crystal in our DFT code, 2 runs (12 to 24 atoms): 6 to 20 s each on 16 vCPUs (AMD EPYC).", "HSE06 band edges of a bulk crystal in our DFT code (12 atoms): 13 s on 16 vCPUs (AMD EPYC).", "HSE06 band edges of a bulk crystal in our DFT code (24 atoms): 16 s on 60 vCPUs (AMD EPYC).", "r²SCAN+rVV10 relaxation of a slab in our DFT code, 3 runs (48 to 96 atoms): 53 to 419 s each on 16 vCPUs (AMD EPYC).", "r²SCAN+rVV10 single point of a slab in our DFT code, 3 runs (48 to 96 atoms): 18 to 77 s each on 16 vCPUs (AMD EPYC)."]}